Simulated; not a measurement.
{"material": "Hf0.5Zr0.5O2 with Si on 12.5% of the cation sites, as a (111) film at +2% biaxial strain", "wanted": "its permittivity, stiffness and piezoelectric constants", "method": "Plane-wave PAW r²SCAN+rVV10 relaxations, in a cell of 96 sites, from starts that the learned potential PET-MAD proposed.", "no_result": "No stress-free polar phase was found for this composition, so there was no plane from which to strain a film.", "run_times": ["one phase's search with PET-MAD, and its r²SCAN+rVV10 relaxations, 3 runs (96 atoms): 491 to 723 s each on 4 vCPUs (AMD EPYC).", "one phase's search with PET-MAD, and its r²SCAN+rVV10 relaxations, 3 runs (96 atoms): 288 to 661 s each on 8 vCPUs (AMD EPYC)."]}